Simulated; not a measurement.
{"formula": "Ti5Mn4", "space_group": "P-3m1", "property": "magnetocrystalline anisotropy and orbital moments", "method": {"name": "r²SCAN with spin–orbit coupling, in the projected form, by second variation, summed by tetrahedra", "program": "dft", "known_error": "On 20 ferromagnetic metals in our tests, given their measured structures and orders, it had the measured easy direction for 16 and the anisotropy constant within a factor of two for 10, but another order can reverse its sign. r²SCAN has no unique form for spins that can tilt. On 60 random magnets with small cells, in the DFT code but with smearing, older PAW data and coarser k-meshes, the spin–orbit part in its multicollinear form, which we trust less, differed from the projected form's by a median of 21%, and had the other sign for 6. In the projected form, second variation came within 10% of self-consistent runs for 56 of the 58 of those that had both."}, "notes": ["The anisotropy field is 2K/M, the magnetic hardness is √(K/μ₀M²), and the bound on the energy product is for a coercivity as large as that field.", "The anisotropy is for 0 K, and includes the dipolar energy. We haven't tested the orbital moments against measurements.", "An element's sites are numbered as they come in the structure.", "The remaining notes are on the crystal's structure and ground state.", "r²SCAN can give a metal moments that are too large, or that the real one lacks, and can choose the wrong order.", "r²SCAN's large moments on Mn made several metals' volumes over 5% too large in our tests."], "caution": "The crystal's structure or ground state is in some doubt; see the notes after the results.", "values": {"anisotropy_constant_MJ_per_m3": 0.13, "anisotropy_energy_meV_per_magnetic_atom": 0.026, "easy_axis": "c", "direction_is_clear_of_the_k_point_error": true, "anisotropy_field_T": 1.1, "magnetic_hardness_parameter": 1.36, "bound_on_the_energy_product_kJ_per_m3": 17, "spin_magnetisation_T": 0.29, "orbital_moments_μB": {"spins along c": {"Ti1": -0.011, "Ti2": -0.012, "Ti3": -0.015, "Mn1": 0.008, "Mn2": 0.009}, "spins along a": {"Ti1": -0.008, "Ti2": -0.011, "Ti3": -0.015, "Mn1": 0.006, "Mn2": 0.008}}}, "structure": {"cell": {"a": 4.372, "c": 8.039}, "sites": [["Ti", "1a", 0, 0, 0], ["Ti", "2d", "1/3", "2/3", 0.1986], ["Ti", "2d", "1/3", "2/3", 0.5639], ["Mn", "2c", 0, 0, 0.3286], ["Mn", "2d", "1/3", "2/3", 0.8825]], "relaxed_in": "r²SCAN", "starting_structure": "a guess, made by putting other elements into another crystal's structure, and relaxing or resizing it with learned potentials"}, "ground_state": {"method": "r²SCAN", "program": "dft", "energy_above_hull_meV_per_atom": 10, "magnetic_order": "ferrimagnetic", "kind_of_order_is_decided_in_this_method": false}, "notes_on_the_results": {"notes": ["Spin–orbit coupling is added to the collinear state by second variation. In r²SCAN the spin moments within atomic spheres are Ti1 −0.77, Ti2 −0.85, Ti3 −1.15, Mn1 3.15, Mn2 1.96 μB. The magnetic atoms are taken to be those of Mn1 and Mn2.", "The easy axis is c. Spins at right angles to it, along a, cost 0.0260 meV per magnetic atom more, so K = 0.125 MJ/m³, to within about 0.003 from the k-points and how they are summed.", "In meV per magnetic atom, the energy along a less that along c is made of +0.0010 from spin–orbit coupling in second variation with smearing, +0.0013 from removing the smearing and +0.0237 from the dipolar fields between the atoms (without a sample's shape). Half the change in each element's spin–orbit energy is Ti −0.0023, Mn +0.0031. That splits what two elements cause together equally between them, and would add up to the first part if second order were exact. The shares leave out what removing the smearing adds, so they are at best a rough guide to which element causes the anisotropy.", "Orbital moments are means over a site's atoms, projected on orthogonalised (Löwdin) atomic orbitals, in second variation, and positive where parallel to the atom's spin.", "The dipolar part is summed over the spin density of the run without spin–orbit coupling. It leaves out each atom's field on itself, taking an atom to be all the points that lie nearest to it. With touching spheres as the atoms, it would be +0.0248 meV per magnetic atom, in place of +0.0237.", "In its projected form, r²SCAN sees the spin density only along the direction that is being tested, so a tilt of the spins away from that direction has no exchange field.", "The finest k-mesh has 3,000 points. The directions' energies are summed on it by tetrahedra, which have no smearing but converge more slowly with the k-mesh. The density, the spin and orbital moments and the elements' shares have a Gaussian smearing of 0.1 eV. The PAW data and the cutoff, of 528 eV, are the defaults of the DFT code.", "The remaining notes are on the crystal's structure and ground state.", "The magnetic order is undecided, since the lowest states are too close to rank with confidence."]}, "run_times": {"this_property": ["r²SCAN single point (9 atoms, 375 k-points, spin-polarised): 15 s on 4 vCPUs (Intel Xeon).", "NumPy and SciPy, dipolar sum over the spin density: 3 s on 4 vCPUs (Intel Xeon).", "r²SCAN single point with force-theorem magnetic anisotropy, continued from the converged state (9 atoms, 375 k-points, 3,000-point k-mesh for the non-self-consistent bands, spin-polarised): 2.6 min on 4 vCPUs (Intel Xeon).", "Together these used 11 vCPU-minutes."]}}